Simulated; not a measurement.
{"formula": "Ba5Rh2O9", "space_group": "P321", "property": "Bader charges", "method": {"name": "r²SCAN, with Bader's analysis of the density", "program": "our DFT code", "known_error": "In our tests on over 100 crystals, our DFT code's and VASP's mean charges of an element differed by 0.01 e in the median, and by about 0.3 e at most, in perchlorates, where our DFT code's match a calculation with all the electrons."}, "notes": ["Sites are numbered by element in the order of the structure's list, and are given only where an element's atoms differ by 0.05 e or more.", "A Bader charge is not an oxidation state: in a salt it's usually smaller, and in an alloy it also counts how the atoms share the space.", "Our own script averages the atoms' charges, and gives any maximum of the density on a bond between two like atoms of a non-metal or metalloid to those atoms.", "Electrons between the atoms, as in an electride, count as an atom's unless the density has a maximum there.", "The remaining notes are on the crystal's structure and ground state.", "Without a U, r²SCAN can turn an insulating oxide or halide with moments into a metal.", "r²SCAN can give a metal moments that are too large, or that the real one lacks, and can choose the wrong order."], "caution": "The crystal's structure or ground state is in some doubt; see the notes after the results.", "structure": {"cell": {"a": 10.146, "c": 8.842}, "sites": [["Ba", "1a", 0, 0, 0], ["Ba", "2d", "1/3", "2/3", 0.2456], ["Ba", "3e", 0.6334, 0, 0], ["Ba", "3f", 0.673, 0, 0.5], ["Ba", "6g", 0.0331, 0.3362, 0.7375], ["Rh", "2c", 0, 0, 0.3527], ["Rh", "2d", "1/3", "2/3", 0.597], ["Rh", "2d", "1/3", "2/3", 0.8938], ["O", "3f", 0.1522, 0, 0.5], ["O", "6g", 0.0089, 0.8368, 0.2255], ["O", "6g", 0.1687, 0.6497, 0.745], ["O", "6g", 0.1777, 0.4924, 0.0221], ["O", "6g", 0.1784, 0.4996, 0.4714]], "relaxed_in": "r²SCAN", "starting_structure": "a guess, made by putting other elements into another crystal's structure, and relaxing or resizing it with learned potentials"}, "values": {"mean_charges_e": {"Ba": 1.55, "Rh": 1.47, "O": -1.19}, "charges_of_unlike_sites_e": {"Ba1": 1.47, "Ba2": 1.46, "Ba3": 1.56, "Ba4": 1.58, "Ba5": 1.57, "Rh1": 1.46, "Rh2": 1.52, "Rh3": 1.42, "O1": -1.09, "O2": -1.24, "O3": -1.14, "O4": -1.23, "O5": -1.19}, "mean_basin_volumes_Å3": {"Ba": 23.6, "Rh": 10.7, "O": 13.7}}, "ground_state": {"method": "r²SCAN", "program": "our DFT code", "energy_above_hull_meV_per_atom": 0, "magnetic_order": "ferromagnetic", "kind_of_order_is_decided_in_this_method": false}, "notes_on_the_results": {"notes": ["The remaining notes are on the crystal's structure and ground state.", "The magnetic order is undecided, since the lowest states are too close to rank with confidence.", "The Rh ions lie on a symmetry axis and, by a rough count from the net moment, may have their d level partly filled. Uniform strains that split it led to no clearly lower state, but no run started from a Jahn–Teller distortion that alternates from ion to ion. So r²SCAN could have missed a gap that needs such a distortion, or an order of the orbitals or charges.", "The ground state's Fermi level lies about 0.5 eV below a gap of about 1.7 eV, with 6 holes between them for every 48 atoms.", "The ground state leaves out spin–orbit coupling, which is strong on Rh, and can change or remove the moments, and with them the order and any gap."]}, "run_times": {"this_property": ["Our DFT code, r²SCAN single point with Bader charges (48 atoms, 144 k-points, spin-polarised): 5.5 min on 16 vCPUs (AMD EPYC)."]}}